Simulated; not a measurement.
{"film": "amorphous In–Ga–Zn oxide (In:Ga:Zn = 5:1:6)", "defect": "one Cl in place of an O", "series": "Cl atoms in place of O in amorphous In–Ga–Zn oxide (In:Ga:Zn = 5:1:6), from site to site", "method": "Plane-wave PAW DFT in our DFT code, at the one k-point (¼, ¼, ¼) and at the film's own fixed lattice. r²SCAN found the structures, with the middle of a smooth cutoff at 330 eV in the searches and then at 540 eV. HSE06, DD-PBE0 and HISS are single points at those structures, at 510 eV. DD-PBE0 has 1/ε∞ = 0.256 of exact exchange, by the film's calculated ε∞, and HISS is a double range-separated hybrid. An even number of electrons was relaxed without spin, and then tested for a lower magnetic state in r²SCAN, but not in the hybrids. \"HSE06, relaxed\" is no single point, but has each structure converged again in HSE06. At each charge DFT relaxed starting structures about the site. Where a first round of those gave a form of the wanted sort, with an even number of electrons, a learned potential proposed more. The lowest form of that sort was taken, which needn't be the lowest in the cell. Where hops were searched, it then settled, step by step, into any lower minimum that it reaches with its charge kept, either over less than 0.2 eV or, if that minimum is no hop away, by a way no higher than its lowest hop. The film wasn't annealed about it. At +1 it's the ion Cl⁻ at the chosen O's site, or within 2.5 Å of it. At −1, r²SCAN searched for a form that traps two further electrons on metals, of which one lies within 4.2 Å of that site or of the ion. Where there is none, or the level (+1/−1) lies over the conduction edge, it's a shallow donor as far as this search shows, and any such trap is at most metastable. Its starts had the ion at or beside its site, so that form and level are for an ion that has had no time to diffuse away. Parting into a neutral vacancy and a distant ion is often lower, and is estimated apart, where both were calculated. That adds the vacancy's formation energy to that of the added ion that is its cell's lowest in r²SCAN, with no interaction or barrier. Charge 0 wasn't searched, since all three traps of one electron that we tested gave it to the band in a larger cell. A hop moves the defect by over 1.5 Å, or changes which anions are bonded to each other. It keeps its charge all the way, and in r²SCAN has a barrier back of at least 0.15 eV. Ways on which the charge leaves for a band weren't aimed at, and don't count. A move of under 2.5 Å counts only if the ion both loses a metal and gains one. Changing places with an O was hardly searched. A hop may only cross the void that it's in, and leaving that can take several times as much, so the lowest doesn't show how mobile it is. Its hops were aimed at places between the film's atoms. Most leave its own site vacant, though an O may move in. Those by way of a second vacancy, which may be far lower, weren't searched. A hop's barrier is r²SCAN's highest saddle over the start, with no zero-point energy or correction for images. Where it has several, those within 0.1 eV of that one were tested too, and some lower ones, as where its prefactor is large. Its rate adds the waiting time over any of them that lengthens the wait by a quarter or more in some method. An untested one may still be the slowest. A rate is along that one way, and counts no time in any minimum but the start. A hop's end may fall further. A single hop may be undone, so these aren't the activation energies of diffusion. Climbing-image nudged elastic bands (NEBs) ran towards the likeliest neighbouring minima. A saddle was sought at each hump, and any that converged was relaxed down both sides, until saddles, or NEBs with no hump, joined the two ends, or a few rounds had run. The lowest hops found are given, with each sort of end in turn. Rates are from harmonic transition-state theory with quantum modes and no thermal expansion, times Skodje and Truhlar's tunnelling factor for a parabolic barrier. A prefactor is one saddle's rate divided by exp(−barrier/kT), so it includes the zero-point energy, which the barrier leaves out. Every method's rate has r²SCAN's prefactor, in which any other mode within 15 cm⁻¹ of zero counts as 15. The modes are the whole cell's, at the lower cutoff. Structures and charges are r²SCAN's. A way that was still unjoined after a few rounds of NEBs was dropped, unless those put it under every joined hop, in which case more were run. In, Ga and Zn count as bonded to O, F or N within 2.65, 2.35 and 2.5 Å, and to Cl within 0.35 more. Two anions are bonded within 2.1 Å, or 2.3 with Cl. A metal's count of O leaves out an added O₂. Its bond to O is broken or made if it passes that length by 0.15 Å on both sides.", "film's_making": "The film is modelled by 7 cubic, periodic and stoichiometric cells of 162 atoms, with no surface and no hydrogen of their own. A learned potential cooled each from a melt, at 10 K/ps from 1,900 to 700 K, at no pressure. 1 more of this film's cells was dropped for beginning to crystallise. r²SCAN relaxed the cells to zero pressure, though a cube keeps a shear stress of about 1 GPa, and aged them: it put a vacancy (neutral, and +2) or a proton at each O, or a hydride beside each metal atom, relaxed, undid that and relaxed again, and kept any form that was over 0.04 eV lower with no O–O or metal–metal bond. A wider search can still find lower ones. A sputtered or ALD film isn't made so, and its structure may differ.", "known_errors": "At 14 sites of seven such defects in two compositions, r²SCAN's search was repeated with about twice the starts and paths. Two, of F and Cl in an O's place, found lower starts and hadn't ended. Of the others' 14 lowest barriers, eight stayed within 0.05 eV, and six fell, by 3 to 23%, so a lower hop is often missed. Converged again in cells four times as large, in r²SCAN at the lower cutoff, 13 barriers moved by 0.06 eV (root mean square; 4% of their mean), and one of them by about 20%. Another, which moves 26 atoms, didn't converge there. At the same structures, 94 r²SCAN barriers, none of them O₂'s, differed in VASP by 0.05 eV (root mean square; 4% of their mean), and the oxide ion's by 9%. Against the RPA at the same structures, 131 barriers of F, Cl, N₂ and the oxide ion differed by 8% in r²SCAN, 4% in HSE06, 5% in DD-PBE0 and 14% in HISS (root mean squares, over their mean of 1.3 eV). These defects' prefactors weren't tested, and nor was the harmonic approximation.", "lab_check": "We know of no measured barrier or rate that is surely this defect's, so these values are unchecked.", "cell": {"atoms": "In30 Ga6 Zn36 O90", "side_Å": 12.76, "film's_density_g/cm³": 6.14}, "site": "cell 2, site 145 (In3), an O that was chosen at random, apart from its cell's others", "charges": [{"charge": "+1", "start": {"it_is": "a chloride ion", "its_anions": [{"atom": "Cl", "its_metals_(and_how_many_O_each_has)": "In at 2.59 Å (5 O), In at 2.78 Å (5 O), In at 2.78 Å (5 O), In at 2.89 Å (5 O), In at 3.00 Å (4 O)", "Bader_charge_e": -0.69}]}, "search": "36 relaxations at neighbouring places, 40 NEBs and 25 saddles, some of which may be the same", "hops": [{"hop": "Cl moves to another place", "its_move_Å": 2.81, "its_metals": {"kept": "In2", "lost": "In3", "gained": "none"}, "from_its_site_at_the_start_and_the_end_Å": [0.7, 2.9], "an_O_ends_within_1_Å_of_where_it_was": false, "saddles_on_the_way": 5, "film's_change": {"furthest_move": "O by 3.10 Å", "move_over_0.5_Å": "12 O, 1 Cl, 2 In, 7 Zn and 1 Ga", "bonds_broken": "5 In–O, 1 Ga–O and 7 Zn–O", "bonds_made": "6 In–O, 2 Ga–O and 8 Zn–O"}, "saddle": {"its_unstable_mode_moves_most": "Cl", "its_anions": [{"atom": "Cl", "its_metals_(and_how_many_O_each_has)": "In at 2.46 Å (4 O), In at 2.48 Å (4 O)", "Bader_charge_e": -0.64}], "atoms_within_3.5_Å_of_the_moving_Cl_xyz": "Cl 0.00 0.00 0.00; In 2.05 1.01 -0.91; In -2.44 0.38 0.28; O 2.46 -1.25 -0.54; O -1.90 -1.12 1.78; Ga 1.35 -2.70 -0.21; O -2.02 2.25 -0.35; In 0.00 -1.41 2.71; O 0.28 -2.85 1.24; O 1.29 2.92 -1.14; Zn -1.64 -2.93 0.90", "imaginary_wavenumber_cm⁻¹": 76}, "end": {"it_is": "a chloride ion", "its_anions": [{"atom": "Cl", "its_metals_(and_how_many_O_each_has)": "In at 2.48 Å (4 O), In at 2.54 Å (4 O)", "Bader_charge_e": -0.63}]}, "end_over_the_start_eV": {"r²SCAN": 0.84, "HSE06": 0.77, "DD-PBE0": 0.78, "HISS": 0.65, "HSE06, relaxed": 0.77}, "barrier_eV": {"r²SCAN": 1.06, "HSE06": 1.02, "DD-PBE0": 1.02, "HISS": 0.93, "HSE06, relaxed": 1.01}, "barrier's_range_across_methods": {"eV": 0.13, "percent_of_their_mean": 13}, "zero-point_change_eV": 0.01, "other_saddles_that_slow_it": [{"over_r²SCAN's_highest_eV": {"r²SCAN": -0.01, "HSE06": -0.02, "DD-PBE0": -0.02, "HISS": 0.0}, "imaginary_wavenumber_cm⁻¹": 107, "zero-point_change_eV": 0.01, "prefactor_THz": {"100 °C": 19.0, "250 °C": 23.0, "400 °C": 24.0}}], "rates": {"100 °C": {"prefactor_THz": 8.7, "log10_of_the_rate_per_second": {"r²SCAN": -1.6, "HSE06": -0.9, "DD-PBE0": -1.0, "HISS": 0.2, "HSE06, relaxed": -0.8}, "range_in_decades": 1.7}, "250 °C": {"prefactor_THz": 9.9, "log10_of_the_rate_per_second": {"r²SCAN": 2.6, "HSE06": 3.1, "DD-PBE0": 3.0, "HISS": 3.8, "HSE06, relaxed": 3.2}, "range_in_decades": 1.2}, "400 °C": {"prefactor_THz": 10.0, "log10_of_the_rate_per_second": {"r²SCAN": 4.9, "HSE06": 5.3, "DD-PBE0": 5.2, "HISS": 5.9, "HSE06, relaxed": 5.4}, "range_in_decades": 1.0}}, "notes": ["Its rates count the other saddle given too, while the barrier and the prefactor beside them are those of r²SCAN's highest alone. A height over it is from single points at both saddles, as the search left them, with spin tested only at a narrow gap. Relaxed HSE06 takes HSE06's.", "Much of the cell rearranges on the way, so its barrier and prefactor may depend strongly on the cell's size."]}], "barriers_of_the_other_hops_that_were_found,_in_r²SCAN_at_the_lower_cutoff_eV": [1.3, 2.89, 2.92], "notes": ["While its hops were searched, it settled 0.10 eV under the first search's lowest form, in r²SCAN, and they start from there.", "r²SCAN's search also met a minimum 0.41 eV under the start, with the defect 3.1 Å away and 12 of the atoms moved by over 0.5 Å."]}], "note_on_the_runs": "A run of rough relaxations has up to four, with the time of all and the steps of the longest.", "run_times": ["rough r²SCAN relaxations of a search, in our DFT code, 10 runs (162 atoms): 250 to 3,168 s each on 4 vCPUs (AMD EPYC, Intel Xeon).", "rough r²SCAN bands, with their saddles and descents, in our DFT code, 40 runs (162 atoms): 128 to 7,065 s each on 4 vCPUs (AMD EPYC, Intel Xeon).", "r²SCAN saddle search and single point, in our DFT code (162 atoms): 480 s on 8 vCPUs (Intel Xeon).", "single points in HSE06, DD-PBE0, HISS, with the search for lower states, in our DFT code, 2 runs (162 atoms): 46 to 49 s each on one H100.", "HSE06 saddle search and single point, in our DFT code (162 atoms): 35 s on one H100.", "r²SCAN relaxation and single point, in our DFT code (162 atoms): 156 s on 8 vCPUs (AMD EPYC).", "HSE06 relaxation and single point, in our DFT code (162 atoms): 31 s on one H100.", "the whole cell's rough r²SCAN force constants, by finite differences, in our DFT code, 3 runs (162 atoms): 194 to 275 s each on one H100.", "single points in r²SCAN, HSE06, DD-PBE0, HISS, with the search for lower states, in our DFT code, 2 runs (162 atoms): 40 to 41 s each on one H100."]}